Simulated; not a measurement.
{"formula": "La2Ni3Ru", "space_group": "R-3m", "property": "surface energy and work function", "of": {"face": "(0 0 0 1)", "termination": "half a plane of Ru, with La at 0.56 Å beneath it as cut"}, "method": {"name": "r²SCAN on a slab", "program": "dft"}, "notes": ["The cut leaves half of one plane on each side, and a face that ends in a whole plane can have very different values.", "The cut breaks 26.2 La–Ni (3.13 Å), 13.1 La–La (3.17 Å), 13.1 La–Ru (3.02 Å) and 13.1 Ni–Ru (2.65 Å) bonds per nm², for the two new faces together.", "The slab is bare and stoichiometric. A learned potential (PET-OMat) chose its cut and starting positions, from which r²SCAN relaxed it."], "caution": "Some of these results are doubtful; see the notes after them.", "values": {"surface_energy_J_per_m2": null, "work_function_eV": null}, "structure": {"cell": {"a": 5.142, "c": 13.176}, "sites": [["La", "6c", 0, 0, 0.3755], ["Ni", "9d", 0.5, 0, 0.5], ["Ru", "3a", 0, 0, 0]], "relaxed_in": "r²SCAN", "starting_structure": "a guess, made by putting other elements into another crystal's structure, and relaxing or resizing it with learned potentials", "slab": {"atoms": 48, "thickness_A": 17.6, "surface_cell": {"a": 5.14, "b": 8.91, "gamma": 90.0}}}, "ground_state": {"method": "r²SCAN", "program": "dft", "energy_above_hull_meV_per_atom": 11, "magnetic_order": "none"}, "notes_on_the_results": {"notes": ["More than 3.5 Å below the face, neighbouring atoms move 0.5 Å against each other as the slab relaxes, so it may no longer be a piece of this crystal. So its figures are unreliable, and none is given as a value."], "on_the_method": {"known_error": "None applies, since it gives no value."}}, "run_times": {"this_property": ["The learned potential PET-OMat, first guess at the structure, which DFT may not use (6 atoms): 9 s on 4 vCPUs (AMD EPYC).", "The learned potential PET-OMat, screening and relaxations of candidate slabs, 3 runs (at most 112 atoms): from 46 s (1 face) to 5.5 min (12 faces) on 16 vCPUs (Intel Xeon), summing to 7.2 min.", "r²SCAN relaxation in a fixed cell, 7 runs (cell with vacuum): from 30 s (24 atoms, 64 k-points, 5 steps) to 4.7 min (48 atoms, 40 k-points, 10 steps) on 16 vCPUs, summing to 17 min.", "r²SCAN single point, 11 runs: from 30 s (24 atoms, 121 k-points, cell with vacuum) to 2.3 min (48 atoms, 77 k-points, cell with vacuum) on 16 vCPUs (AMD EPYC), summing to 14 min.", "r²SCAN single point, 3 runs (6 atoms): from 50 s (1,815 k-points) to 2.6 min (2,178 k-points) on 4 vCPUs, summing to 5.0 min.", "Together these used 11 vCPU-hours.", "These runs were for 7 cuts of its faces together."]}}